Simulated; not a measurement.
{"title": "Diffusion of Li through MoSi₂, as an interstitial", "series": ["Guests in MoSi₂, between the sites", "Li in silicides, between the sites"], "method": "Plane-wave PAW DFT in our DFT code, in a neutral periodic cell of the ideal crystal, of fixed size, at 0 K, with no zero-point energy or spin–orbit coupling. The learned potential PET-OMat-S 1.0 proposed starting structures, and gives none of the values. r²SCAN relaxed them with quicker settings: a 2×2×2 k-mesh, a smearing of 0.2 eV, coarser grids, larger cores for a host's late metals, and plane waves that fade out around 390 eV. r²SCAN's energies are single points at those structures, on a 5×5×5 mesh (interpolated from a coarser one) with that cutoff at 450 eV and a search for lower electronic and magnetic states, and are extrapolated from a smearing of 0.1 eV to none. PBEsol, RPBE and optB86b-vdW gave single points on the coarse mesh, with spin only where r²SCAN has moments and with those structures stretched to each one's own lattice, and take r²SCAN's correction for the mesh.", "search": "The potential found 12 forms and tried 119 paths between them. r²SCAN then made 33 relaxations, screened the saddles that could matter by single points, and made 19 climbing-image elastic bands, from bent starts. No saddle's vibrations were calculated. The search lets the guest push out a host atom that stays near, but adds no other defect to the ideal crystal. This is diffusion through the perfect lattice, while in a real film grain boundaries are often much faster.", "definitions": "The migration barrier is the highest saddle of the lowest path found on which the guest can travel without end, over the defect's lowest form. The highest saddle over the guest's own element is the solution energy plus the barrier. The guest comes from body-centred cubic Li. A relaxation volume is by how much the defect would swell the crystal at a fixed shape (which the bulk modulus also assumes), and directions are on the conventional cell's three axes.", "known_errors": "Interstitials' barriers in compounds haven't been checked against measurements. In tests, a final mesh 1.6 times as dense moved 9 barriers by 0.01 eV on average (0.4% of their size, and 0.03 eV at most), and 21 vacancies' formation energies by 0.03 eV on average (1.4% of their size, and 0.13 eV at most). Cells of twice the size moved 14 barriers by 0.09 eV on average (3.0% of their size, and 0.39 eV at most), and 12 vacancies' formation energies by 0.07 eV on average (2.3% of their size, and 0.29 eV at most). VASP in our DFT code's place moved 7 barriers by 0.01 eV on average (0.3% of their size, and 0.02 eV at most), and 4 vacancies' formation energies by 0.01 eV on average (0.3% of their size, and 0.02 eV at most). The search can miss a lower path or form. Of 53 routes that a test searched again, twice as hard and with other potentials, 4 ended with a saddle or a resting form over 0.1 eV lower, and 2 with one that much higher, by up to 23% of the barrier. ", "host": {"name": "MoSi₂", "structure": "tetragonal MoSi₂ type", "space_group": "I4/mmm (139)", "r²SCAN lattice constants, Å": [3.202, 3.202, 7.819], "r²SCAN bulk modulus, GPa": 219, "supercell": "192 sites, at least 15.01 Å from their images", "formation energy, eV per atom": {"r²SCAN": -0.47, "PBEsol": -0.6, "RPBE": -0.46, "optB86b-vdW": -0.46}, "r²SCAN mean Bader charges, e": {"Mo": 0.15, "Si": -0.08}, "r²SCAN chemical potentials, in eV from the pure elements'": {"Mo-rich": {"Mo": 0.0, "Si": -0.71}, "Si-rich": {"Mo": -1.41, "Si": 0.0}}}, "values": {"migration barrier, eV": {"r²SCAN": 2.0, "PBEsol": 1.98, "RPBE": 1.85, "optB86b-vdW": 1.89}, "solution energy, eV": {"r²SCAN": 3.39, "PBEsol": 3.32, "RPBE": 3.31, "optB86b-vdW": 3.19}, "highest saddle over the guest's own element, eV": {"r²SCAN": 5.39, "PBEsol": 5.29, "RPBE": 5.16, "optB86b-vdW": 5.08}, "directions": "That barrier is for travel within the (0 0 1) plane or any equivalent.", "migration barrier in all three dimensions, eV": {"r²SCAN": 3.12, "PBEsol": 2.94, "RPBE": 2.84, "optB86b-vdW": 2.87}, "agreement": "r²SCAN, PBEsol, RPBE and optB86b-vdW put the migration barrier from 1.85 to 2.00 eV, a spread of 7% of r²SCAN's value."}, "rates": {"about": "Each is log₁₀ of a rate in s⁻¹, as ν exp(−E/kT) with that functional's energy. ν is 16 THz, the frequency in a sine-shaped well of the limiting hop's r²SCAN height, length and mass. That leaves out the entropy and the number of equivalent hops, which can add two or more decades, and an error of 0.1 eV is 0.75 decades at 400 °C.", "one interstitial's passages over the highest saddle": {"100 °C": {"r²SCAN": -13.8, "PBEsol": -13.5, "RPBE": -11.8, "optB86b-vdW": -12.3}, "400 °C": {"r²SCAN": -1.7, "PBEsol": -1.6, "RPBE": -0.6, "optB86b-vdW": -0.9}, "800 °C": {"r²SCAN": 3.8, "PBEsol": 3.9, "RPBE": 4.5, "optB86b-vdW": 4.3}}}, "the lowest form, in r²SCAN": {"form": "The guest lies off the sites, 1.73 Å from the nearest.", "guest's nearest atoms' distances, Å": {"Si": [2.02, 2.02, 2.02, 2.02], "Mo": [2.53, 2.53, 2.53, 2.53]}, "guest's Bader charge, e": 0.72, "guest's Bader volume, Å³": 2.1, "guest's moment, μB": 0.0, "relaxation volume, Å³": 10.9, "atoms around the guest (x y z from it, Å)": "Si 0.00 1.88 0.73; Si 1.88 0.00 -0.73; Si 0.00 -1.88 0.73; Si -1.88 0.00 -0.73; Mo 1.61 0.00 1.95; Mo -1.61 0.00 1.95; Mo 0.00 1.61 -1.95; Mo 0.00 -1.61 -1.95"}, "the highest saddle, in r²SCAN": {"on a hop in which": "the guest moves 2.26 Å", "guest's nearest atoms' distances, Å": {"Si": [1.88, 1.97], "Mo": [2.13]}, "guest's moment, μB": 0.0, "relaxation volume, Å³": 14.0, "atoms around the guest (x y z from it, Å)": "Si -1.33 -1.33 -0.12; Si 1.04 1.04 1.31; Mo 0.93 0.93 -1.68; Si 2.39 -0.76 -0.25; Si -0.76 2.39 -0.25; Mo -0.83 -0.83 2.38; Si -2.38 0.80 1.11; Si 0.80 -2.38 1.11; Mo 0.75 -2.37 -1.50; Mo -2.37 0.75 -1.50; Si -0.77 -0.77 -2.78; Si 2.45 2.45 -0.27; Mo 2.41 -0.79 2.40; Mo -0.79 2.41 2.40"}, "path": {"about": "Energies here are r²SCAN's with the quicker settings, over form A, which is the lowest with the final ones. These hops can be repeated without end, and each round advances the guest by 1.6 Å along [1 0 0] on average.", "forms": {"A": {"energy, eV": 0.0, "form": "The guest lies off the sites, 1.73 Å from the nearest."}}, "hops": [{"from": "A", "to": "A", "in which": "the guest moves 2.26 Å", "top, eV": 1.99}]}, "run_times": ["r²SCAN relaxation of the perfect supercell, in our DFT code (192 atoms): 129 s on 16 vCPUs (AMD EPYC).", "r²SCAN single points at the full cutoff, on the fine mesh with a search for lower electronic states, and on the coarse mesh, in our DFT code, 4 runs (192 to 193 atoms): 718 to 1,599 s each on 32 vCPUs (AMD EPYC).", "single points in PBEsol, RPBE, optB86b-vdW, in our DFT code, 2 runs (192 to 193 atoms): 216 to 1,830 s each on 8 vCPUs (AMD EPYC, Intel Xeon).", "relaxations of a reference crystal or molecule in each functional, in our DFT code, 8 runs (1 to 8 atoms): 5 to 59 s each on 8 vCPUs (AMD EPYC, Intel Xeon).", "a search for forms and paths with the learned potential PET-OMat-S 1.0, which only proposes structures (193 atoms): 9,477 s on 8 vCPUs (Intel Xeon).", "a stretch of the search for the lowest path, which is many r²SCAN relaxations and elastic bands, in our DFT code, 11 runs (193 atoms): 1,654 to 7,491 s each on 16 vCPUs (AMD EPYC, AMD EPYC 9755, Intel Xeon)."]}